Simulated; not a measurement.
{"series": "Paramagnetic pairs with an interstitial F in crystalline InGaZnO₄, with Ga and Zn ordered in rows, at the charge +1", "what_changes": "its partner (a small v is a vacancy)", "about": "These values are gathered from the members' own records, and the series may have further members that aren't given here. A pair of members is compared in the methods that have both. The methods disagree on it if two put it in opposite orders, each by more than any stated margin, and it's otherwise too close to tell if one is within that margin. Signs are counted likewise. A percentage is null where the mean size is within the margin. Agreement between methods doesn't show that they're right.", "quantities": [{"quantity": "the principal hyperfine coupling of ⁶⁹Ga, for the shell and along the axis where it's largest in HSE06, in MHz", "methods_and_checks": ["These are calculated by DFT in VASP, in HSE06, a dielectric-dependent PBE0, r²SCAN and PBEsol, all at HSE06's static structure, with no spin–orbit coupling. Even in the hybrids, a small isotropic part can be off by tens of per cent or more for that reason, as each record's tests on radicals show. Each cell has one k-point. For the same spin density a coupling goes as 1/S. Against measured couplings, HSE06's median error in size was 7% for nuclei other than transition-metal guests' own, which passed our check, and 39% for those, which missed it: d³ and d⁵ ions were too small, and the d⁷ and d⁸ ions of Co, Ni and Cu too large."], "members": [{"member": "F_O, S = 1/2", "note": "on site 1 of O's 4 kinds (2 Ga and 2 Zn at a mean 1.99 Å in the crystal)", "HSE06": -65.4, "DD-PBE0": -65.0, "r²SCAN": -60.5, "PBEsol": -47.7}, {"member": "H_i, S = 1/2", "note": "perhaps not the lowest state", "HSE06": -105.0, "DD-PBE0": -105.0, "r²SCAN": -89.4, "PBEsol": -69.8}, {"member": "Li_Zn, S = 3/2", "HSE06": -40.5, "DD-PBE0": -40.5, "r²SCAN": -34.7, "PBEsol": -26.5}, {"member": "Si_Ga, S = 1/2", "note": "perhaps not the lowest state", "HSE06": -80.5, "DD-PBE0": -80.2, "r²SCAN": -76.7, "PBEsol": -62.3}, {"member": "Sn_Ga, S = 1/2", "HSE06": -125.0, "DD-PBE0": -125.0, "r²SCAN": -107.0, "PBEsol": -80.7}, {"member": "W_In, S = 1/2", "note": "on site 1 of In's 2 kinds (6 O at a mean 2.19 Å in the crystal); its one k-point may be rough; the PAW file's error in its metal's a is large. In PBEsol this coupling differs between the one k-point and a mesh by 11% of the larger.", "HSE06": 12.2, "DD-PBE0": 12.0, "r²SCAN": 19.0, "PBEsol": 41.2}], "agreement": {"margin": 1.0, "all methods": {"on_each_member's_sign": {"agree": 6, "disagree": 0}, "on_each_pair's_order": {"agree": 15, "disagree": 0}}, "DD-PBE0 against HSE06": {"on_each_member's_sign": {"agree": 6, "disagree": 0}, "on_each_pair's_order": {"agree": 15, "disagree": 0}, "mean_difference": 0.0833, "mean_absolute_difference_as_percent_of_the_mean_size": 0.2, "mean_absolute_difference_in_changes_between_members_as_percent_of_their_mean_size": 0.4}, "r²SCAN against HSE06": {"on_each_member's_sign": {"agree": 6, "disagree": 0}, "on_each_pair's_order": {"agree": 15, "disagree": 0}, "mean_difference": 9.15, "mean_absolute_difference_as_percent_of_the_mean_size": 12.8, "mean_absolute_difference_in_changes_between_members_as_percent_of_their_mean_size": 11.6}, "PBEsol against HSE06": {"on_each_member's_sign": {"agree": 6, "disagree": 0}, "on_each_pair's_order": {"agree": 15, "disagree": 0}, "mean_difference": 26.4, "mean_absolute_difference_as_percent_of_the_mean_size": 37.0, "mean_absolute_difference_in_changes_between_members_as_percent_of_their_mean_size": 24.0}}}, {"quantity": "the principal hyperfine coupling of ¹¹⁵In, for the shell and along the axis where it's largest in HSE06, in MHz", "methods_and_checks": ["These are calculated by DFT in VASP, in HSE06, a dielectric-dependent PBE0, r²SCAN and PBEsol, all at HSE06's static structure, with no spin–orbit coupling. Even in the hybrids, a small isotropic part can be off by tens of per cent or more for that reason, as each record's tests on radicals show. Each cell has one k-point. For the same spin density a coupling goes as 1/S. Against measured couplings, HSE06's median error in size was 7% for nuclei other than transition-metal guests' own, which passed our check, and 39% for those, which missed it: d³ and d⁵ ions were too small, and the d⁷ and d⁸ ions of Co, Ni and Cu too large."], "members": [{"member": "F_O, S = 1/2", "note": "on site 1 of O's 4 kinds (2 Ga and 2 Zn at a mean 1.99 Å in the crystal)", "HSE06": -9.22, "DD-PBE0": -9.07, "r²SCAN": -10.1, "PBEsol": -10.2}, {"member": "H_i, S = 1/2", "note": "perhaps not the lowest state", "HSE06": -12.3, "DD-PBE0": -12.0, "r²SCAN": -13.4, "PBEsol": -14.5}, {"member": "Li_Zn, S = 3/2", "HSE06": -4.38, "DD-PBE0": -4.22, "r²SCAN": -6.33, "PBEsol": -6.24}, {"member": "Si_Ga, S = 1/2", "note": "perhaps not the lowest state", "HSE06": -10.5, "DD-PBE0": -10.3, "r²SCAN": -11.4, "PBEsol": -10.0}, {"member": "Sn_Ga, S = 1/2", "HSE06": -8.6, "DD-PBE0": -8.42, "r²SCAN": -9.6, "PBEsol": -10.2}, {"member": "W_In, S = 1/2", "note": "on site 1 of In's 2 kinds (6 O at a mean 2.19 Å in the crystal); its one k-point may be rough; the PAW file's error in its metal's a is large", "HSE06": 527.0, "DD-PBE0": 523.0, "r²SCAN": 696.0, "PBEsol": 979.0}], "agreement": {"margin": 1.0, "all methods": {"on_each_member's_sign": {"agree": 6, "disagree": 0}, "on_each_pair's_order": {"agree": 12, "disagree": 0, "too_close_to_tell": 3}}, "DD-PBE0 against HSE06": {"on_each_member's_sign": {"agree": 6, "disagree": 0}, "on_each_pair's_order": {"agree": 14, "disagree": 0, "too_close_to_tell": 1}, "mean_difference": -0.502, "mean_absolute_difference_as_percent_of_the_mean_size": 0.9, "mean_absolute_difference_in_changes_between_members_as_percent_of_their_mean_size": 0.8}, "r²SCAN against HSE06": {"on_each_member's_sign": {"agree": 6, "disagree": 0}, "on_each_pair's_order": {"agree": 14, "disagree": 0, "too_close_to_tell": 1}, "mean_difference": 27.2, "mean_absolute_difference_as_percent_of_the_mean_size": 30.6, "mean_absolute_difference_in_changes_between_members_as_percent_of_their_mean_size": 31.5}, "PBEsol against HSE06": {"on_each_member's_sign": {"agree": 6, "disagree": 0}, "on_each_pair's_order": {"agree": 12, "disagree": 0, "too_close_to_tell": 3}, "mean_difference": 74.3, "mean_absolute_difference_as_percent_of_the_mean_size": 80.3, "mean_absolute_difference_in_changes_between_members_as_percent_of_their_mean_size": 83.9}}}, {"quantity": "the principal hyperfine coupling of ¹⁷O, for the shell and along the axis where it's largest in HSE06, in MHz", "methods_and_checks": ["These are calculated by DFT in VASP, in HSE06, a dielectric-dependent PBE0, r²SCAN and PBEsol, all at HSE06's static structure, with no spin–orbit coupling. Even in the hybrids, a small isotropic part can be off by tens of per cent or more for that reason, as each record's tests on radicals show. Each cell has one k-point. For the same spin density a coupling goes as 1/S. Against measured couplings, HSE06's median error in size was 7% for nuclei other than transition-metal guests' own, which passed our check, and 39% for those, which missed it: d³ and d⁵ ions were too small, and the d⁷ and d⁸ ions of Co, Ni and Cu too large."], "members": [{"member": "F_O, S = 1/2", "note": "on site 1 of O's 4 kinds (2 Ga and 2 Zn at a mean 1.99 Å in the crystal)", "HSE06": -219.0, "DD-PBE0": -218.0, "r²SCAN": -221.0, "PBEsol": -164.0}, {"member": "H_i, S = 1/2", "note": "perhaps not the lowest state", "HSE06": -250.0, "DD-PBE0": -249.0, "r²SCAN": -256.0, "PBEsol": -179.0}, {"member": "Li_Zn, S = 3/2", "HSE06": -84.4, "DD-PBE0": -84.2, "r²SCAN": -86.2, "PBEsol": -58.0}, {"member": "Si_Ga, S = 1/2", "note": "perhaps not the lowest state", "HSE06": -244.0, "DD-PBE0": -243.0, "r²SCAN": -263.0, "PBEsol": -186.0}, {"member": "Sn_Ga, S = 1/2", "HSE06": -211.0, "DD-PBE0": -210.0, "r²SCAN": -231.0, "PBEsol": -168.0}, {"member": "W_In, S = 1/2", "note": "on site 1 of In's 2 kinds (6 O at a mean 2.19 Å in the crystal); its one k-point may be rough; the PAW file's error in its metal's a is large", "HSE06": -15.6, "DD-PBE0": -15.6, "r²SCAN": -22.1, "PBEsol": -23.1}], "agreement": {"margin": 1.0, "all methods": {"on_each_member's_sign": {"agree": 6, "disagree": 0}, "on_each_pair's_order": {"agree": 13, "disagree": 2}}, "DD-PBE0 against HSE06": {"on_each_member's_sign": {"agree": 6, "disagree": 0}, "on_each_pair's_order": {"agree": 15, "disagree": 0}, "mean_difference": 0.7, "mean_absolute_difference_as_percent_of_the_mean_size": 0.4, "mean_absolute_difference_in_changes_between_members_as_percent_of_their_mean_size": 0.4}, "r²SCAN against HSE06": {"on_each_member's_sign": {"agree": 6, "disagree": 0}, "on_each_pair's_order": {"agree": 13, "disagree": 2}, "mean_difference": -9.22, "mean_absolute_difference_as_percent_of_the_mean_size": 5.4, "mean_absolute_difference_in_changes_between_members_as_percent_of_their_mean_size": 8.6}, "PBEsol against HSE06": {"on_each_member's_sign": {"agree": 6, "disagree": 0}, "on_each_pair's_order": {"agree": 13, "disagree": 2}, "mean_difference": 41.0, "mean_absolute_difference_as_percent_of_the_mean_size": 25.5, "mean_absolute_difference_in_changes_between_members_as_percent_of_their_mean_size": 30.1}}}, {"quantity": "the principal hyperfine coupling of ⁶⁷Zn, for the shell and along the axis where it's largest in HSE06, in MHz", "methods_and_checks": ["These are calculated by DFT in VASP, in HSE06, a dielectric-dependent PBE0, r²SCAN and PBEsol, all at HSE06's static structure, with no spin–orbit coupling. Even in the hybrids, a small isotropic part can be off by tens of per cent or more for that reason, as each record's tests on radicals show. Each cell has one k-point. For the same spin density a coupling goes as 1/S. Against measured couplings, HSE06's median error in size was 7% for nuclei other than transition-metal guests' own, which passed our check, and 39% for those, which missed it: d³ and d⁵ ions were too small, and the d⁷ and d⁸ ions of Co, Ni and Cu too large."], "members": [{"member": "F_O, S = 1/2", "note": "on site 1 of O's 4 kinds (2 Ga and 2 Zn at a mean 1.99 Å in the crystal)", "HSE06": -26.4, "DD-PBE0": -26.4, "r²SCAN": -25.2, "PBEsol": -20.3}, {"member": "H_i, S = 1/2", "note": "perhaps not the lowest state", "HSE06": -14.2, "DD-PBE0": -14.1, "r²SCAN": -16.9, "PBEsol": -15.4}, {"member": "Li_Zn, S = 3/2", "HSE06": -9.27, "DD-PBE0": -9.23, "r²SCAN": -9.59, "PBEsol": -7.51}, {"member": "Si_Ga, S = 1/2", "note": "perhaps not the lowest state", "HSE06": -25.4, "DD-PBE0": -25.3, "r²SCAN": -24.0, "PBEsol": -19.3}, {"member": "Sn_Ga, S = 1/2", "HSE06": -10.7, "DD-PBE0": -10.5, "r²SCAN": -13.3, "PBEsol": -12.5}, {"member": "W_In, S = 1/2", "note": "on site 1 of In's 2 kinds (6 O at a mean 2.19 Å in the crystal); its one k-point may be rough; the PAW file's error in its metal's a is large", "HSE06": 2.09, "DD-PBE0": 2.09, "r²SCAN": 2.23, "PBEsol": 1.02}], "agreement": {"margin": 1.0, "all methods": {"on_each_member's_sign": {"agree": 6, "disagree": 0}, "on_each_pair's_order": {"agree": 14, "disagree": 0, "too_close_to_tell": 1}}, "DD-PBE0 against HSE06": {"on_each_member's_sign": {"agree": 6, "disagree": 0}, "on_each_pair's_order": {"agree": 14, "disagree": 0, "too_close_to_tell": 1}, "mean_difference": 0.0733, "mean_absolute_difference_as_percent_of_the_mean_size": 0.5, "mean_absolute_difference_in_changes_between_members_as_percent_of_their_mean_size": 0.7}, "r²SCAN against HSE06": {"on_each_member's_sign": {"agree": 6, "disagree": 0}, "on_each_pair's_order": {"agree": 14, "disagree": 0, "too_close_to_tell": 1}, "mean_difference": -0.48, "mean_absolute_difference_as_percent_of_the_mean_size": 9.5, "mean_absolute_difference_in_changes_between_members_as_percent_of_their_mean_size": 16.7}, "PBEsol against HSE06": {"on_each_member's_sign": {"agree": 6, "disagree": 0}, "on_each_pair's_order": {"agree": 14, "disagree": 0, "too_close_to_tell": 1}, "mean_difference": 1.65, "mean_absolute_difference_as_percent_of_the_mean_size": 20.5, "mean_absolute_difference_in_changes_between_members_as_percent_of_their_mean_size": 33.1}}}]}